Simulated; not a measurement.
{"what": "One Ar atom of 25 eV hits bare TiN(100), along the normal, as an ion from a plasma would", "aimed_at": "a point 0.1 Å from the middle of the widest gap between the top atoms", "series": "Other records change one of the energy, the projectile, the angle, the aim and the surface.", "method": "Born–Oppenheimer dynamics on r²SCAN forces from plane-wave PAW DFT in VASP, at a cutoff of 400 eV, with the PAW files Ti_sv_GW, N_GW_new and Ar_GW, the Γ point, Gaussian smearing of 0.2 eV and no dipole correction. Our script moved the atoms by velocity Verlet, with a varying time step. The slab was relaxed in r²SCAN, to forces of 0.03 eV/Å, and starts at rest, with no thermal or zero-point motion. The Ar arrives as a neutral atom with 25 eV far from the surface, and stands for an ion that has been neutralised on its way in. The atoms at the slab's back are on weak springs, with friction and a mass of at least 16 daltons, so that they take up the shock as a deep solid would. Atoms over 5.3 Å to the side of the first contact have a weaker friction, which takes up what would have spread sideways, unless the projectile has touched them or they're off their sites. Spin-polarised states are tried as atoms come loose, but only for H and for those with two or more unpaired electrons when free, and not always for fast ones, which can be taken out from 1 Å beyond a bond's length. If a trial's state is lower, and the atom or group that gains the moment is loose, that gets the difference back as motion, having been pulled back by too high a state. Otherwise the difference is lost. Whatever comes clear of the slab is taken out of the cell, and its energy is corrected for the rest of its way by calculating it and the slab apart. The run ends 60 fs after the last atom had 1 eV or was on its way out, or at a limit of time or steps. It goes on for up to 510 fs after the hardest collision while a halogen, or a projectile heavier than He, is driven in and most of the energy is potential, since it may then rebound. If a bond has changed, an atom other than H is over 2 Å from its place, or the slab has gained or lost an atom, it's then relaxed with its back held, which is a sudden quench.", "surface": "The slab was cut from the bulk crystal, with 4 atomic layers. The lowest 2 are held at the bulk's places. For this impact it was repeated sideways, to 2.5 times the area and thickened by 2.1 Å of its crystal. The cell is Ti₁₀₀N₁₀₀, over 178 Å², and 8.5 Å thick. Here only 40 atoms count as its back, and the rest are free.", "known_errors": "This is one trajectory, and no yield or mean. The first collision changes smoothly with the aim and the energy, but what leaves and what damage stays can change wholly with a shift of a few tenths of an Å, as a real surface's vibrations would bring. The surface is undamaged, where one under a plasma is soon disordered. The electrons stay in their ground state, so an ion's neutralisation energy and any heating of the electrons are left out. Along the part of its path that lies no more than 1 Å outside the slab, Lindhard and Scharff's formula puts the projectile's loss to them at 0.3 eV (1% of its energy), which is only a rough guide for so slow an atom. The usual cells' sizes and frictions were tested with the learned potential NEP89 and a ZBL repulsion, on 780 impacts of Ar at 25 to 75 eV on 13 surfaces, against cells of about 800 to 1,500 atoms, which for the amorphous ones were wider but no deeper. The projectile's fate was the same in 97%, and the energy that it kept differed by a mean 0.4% of the impact's. Where either cell lost an atom off its top, both lost as many in about 70%. The counts of broken bonds differed by 28% of their mean. This sort of impact hasn't been checked against measurements.", "depths": "Depths count down from the host's top, which is the highest atom of its own elements in the slab at rest, outside any loose molecule, and are negative above that. Bonds are judged by distance.", "first_atoms_near_the_line_of_flight_in_r²SCAN": [{"atom": "N", "depth_Å": 0.0, "off_the_line_by_Å": 1.4, "bonded_to": "5 Ti", "its_shortest_bond_Å": 2.12, "Bader_charge_e": -1.77}, {"atom": "N", "depth_Å": 0.0, "off_the_line_by_Å": 1.58, "bonded_to": "5 Ti", "its_shortest_bond_Å": 2.12, "Bader_charge_e": -1.77}, {"atom": "Ti", "depth_Å": 0.18, "off_the_line_by_Å": 1.45, "bonded_to": "5 N", "its_shortest_bond_Å": 1.99, "Bader_charge_e": 1.83}, {"atom": "Ti", "depth_Å": 0.18, "off_the_line_by_Å": 1.54, "bonded_to": "5 N", "its_shortest_bond_Å": 1.99, "Bader_charge_e": 1.83}], "outcome_in_r²SCAN": "The Ar is reflected, and keeps 3.97 eV (15.9% of its energy). Nothing else leaves within 274 fs. No bond is left broken or new.", "the_trajectory_in_r²SCAN": {"fs": 274, "steps": 115, "the_projectile's_greatest_depth_Å": -0.45, "its_closest_approaches_Å": {"N": 1.93, "Ti": 1.81}, "what_came_clear": [{"what": "Ar", "through": "the top", "clear_after_fs": 174, "kinetic_energy_far_away_eV": 3.97, "degrees_from_the_normal": 2, "turned_by_degrees": 178, "cost_of_the_rest_of_its_way_when_taken_out_eV": 0.02}], "greatest_kinetic_energy_of_one_of_the_slab's_atoms_eV": {"Ti": {"in_the_trajectory": 4.01, "from_a_head-on_collision_of_two_free_atoms": 24.8}, "N": {"in_the_trajectory": 2.3, "from_a_head-on_collision_of_two_free_atoms": 19.22}}, "where_the_energy_is_at_the_end_eV": {"the_motion_of_all_that_left": 3.97, "the_motion_of_all_that_stayed": 7.03, "potential_energy": 6.68, "taken_up_by_friction": 7.17, "lost_by_the_total's_error": 0.14}, "some_steps": {"columns": ["fs", "the projectile's depth, Å", "its kinetic energy, eV", "its nearest atom, Å", "the slab's kinetic energy, eV", "the potential energy, eV"], "rows": [[1.2, -3.82, 25.04, "N 4.07", 0.0, -0.03], [7.1, -3.17, 25.0, "N 3.47", 0.0, -0.03], [13.0, -2.52, 24.72, "N 2.89", 0.0, 0.25], [19.0, -1.87, 22.91, "N 2.36", 0.05, 1.99], [25.5, -1.23, 16.05, "N 1.98", 0.89, 8.02], [32.4, -0.74, 5.7, "Ti 1.81", 4.68, 14.59], [37.1, -0.56, 1.68, "Ti 1.84", 7.88, 15.37], [78.8, -0.88, 1.18, "N 2.42", 5.71, 17.85], [101.3, -1.54, 2.37, "N 2.70", 6.29, 15.66], [118.1, -2.15, 3.13, "N 2.80", 12.01, 8.58], [149.3, -3.47, 4.0, "N 3.44", 12.64, 5.71], [163.5, -4.1, 4.0, "N 4.08", 5.11, 12.75], [204.4, null, null, null, 8.15, 8.15], [246.3, null, null, null, 7.19, 7.65]]}}, "the_hardest_collision": {"about": "The step with the greatest force on the projectile, before anything had left. Its potential energy counts from the slab at rest and the projectile far away, and is a single point in each method on r²SCAN's structures. ", "fs": 32.4, "depth_Å": -0.74, "nearest_atom": "Ti", "distance_Å": 1.81, "r²SCAN_force_eV_per_Å": 23.3, "the_projectile's_kinetic_energy_eV": 5.7, "potential_energy_eV": {"r²SCAN": 14.59, "r²SCAN+rVV10": 14.36, "PBEsol": 13.46, "RPBE": 15.33}, "the_methods'_spread": "1.87 eV, which is 7% of the impact's energy"}, "tests": [{"test": "The whole impact again in PBEsol, on the slab relaxed in that at the same lattice", "outcome": "The Ar is reflected, and keeps 4.24 eV (17.0% of its energy). Nothing else leaves within 252 fs. No bond is left broken or new.", "the_projectile's_greatest_depth_Å": -0.36, "the_fastest_recoil_eV": 4.15}, {"test": "The whole impact again in RPBE, on the slab relaxed in that at the same lattice", "outcome": "The Ar is reflected, and keeps 4.42 eV (17.7% of its energy). Nothing else leaves within 223 fs. No bond is left broken or new.", "the_projectile's_greatest_depth_Å": -0.43, "the_fastest_recoil_eV": 3.86}], "starting_structure": {"about": "36 atoms at and beneath the first contact, relaxed in r²SCAN. All places are in Cartesian Å, with x and y from the aim, and z from the host's top. The line of flight crosses x = y = 0 at z = -0.18.", "cell": [[12.673, 4.224, 0.0], [-4.224, 12.673, 0.0], [0.0, 0.0, 22.5]], "atoms": ["N 0.96 1.02 0.00", "N -1.15 -1.09 0.00", "N 3.07 -1.09 0.00", "N -1.15 3.13 0.00", "N 0.96 -3.20 0.00", "N -3.26 1.02 0.00", "N 3.07 3.13 0.00", "N -3.26 -3.20 0.00", "Ti 0.96 -1.09 -0.18", "Ti -1.15 1.02 -0.18", "Ti 3.07 1.02 -0.18", "Ti 0.96 3.13 -0.18", "Ti -1.15 -3.20 -0.18", "Ti -3.26 -1.09 -0.18", "Ti 3.07 -3.20 -0.18", "Ti -3.26 3.13 -0.18", "N 0.96 -1.09 -2.16", "N -1.15 1.02 -2.16", "N 3.07 1.02 -2.16", "N 0.96 3.13 -2.16", "N -1.15 -3.20 -2.16", "N -3.26 -1.09 -2.16", "N 3.07 -3.20 -2.16", "N -3.26 3.13 -2.16", "Ti 0.96 1.02 -2.18", "Ti -1.15 -1.09 -2.18", "Ti 3.07 -1.09 -2.18", "Ti -1.15 3.13 -2.18", "Ti 0.96 -3.20 -2.18", "Ti -3.26 1.02 -2.18", "Ti 3.07 3.13 -2.18", "Ti -3.26 -3.20 -2.18", "Ti 0.96 -1.09 -4.26", "Ti -1.15 1.02 -4.26", "N 0.96 1.02 -4.28", "N -1.15 -1.09 -4.28"]}, "run_times": ["r²SCAN relaxation in VASP, 2 runs (200 atoms): 3,911 to 8,617 s each on 32 vCPUs (AMD EPYC).", "single points of a free atom or molecule in VASP, in several spin states (r²SCAN) (1 atoms): 32 s on 16 vCPUs (AMD EPYC).", "a leg of a r²SCAN trajectory in VASP, 4 runs (201 atoms): 9,286 to 12,483 s each on 32 vCPUs (AMD EPYC, Intel Xeon).", "single points in VASP (r²SCAN, r²SCAN+rVV10, PBEsol, RPBE), 2 runs (200 to 201 atoms): 1,548 to 2,329 s each on 32 vCPUs (AMD EPYC, Intel Xeon).", "single points of a free atom or molecule in VASP, in several spin states (r²SCAN, r²SCAN+rVV10, PBEsol, RPBE) (1 atoms): 54 s on 16 vCPUs (AMD EPYC).", "r²SCAN single point in VASP, with Bader's charges by critic2 (200 atoms): 1,158 s on 32 vCPUs (AMD EPYC).", "PBEsol relaxation in VASP (200 atoms): 6,035 s on 32 vCPUs (AMD EPYC).", "single points of a free atom or molecule in VASP, in several spin states (PBEsol) (1 atoms): 13 s on 16 vCPUs (AMD EPYC).", "a leg of a PBEsol trajectory in VASP, 2 runs (201 atoms): 10,974 to 12,133 s each on 32 vCPUs (AMD EPYC).", "RPBE relaxation in VASP (200 atoms): 5,757 s on 32 vCPUs (AMD EPYC).", "single points of a free atom or molecule in VASP, in several spin states (RPBE) (1 atoms): 24 s on 16 vCPUs (AMD EPYC).", "a leg of a RPBE trajectory in VASP, 3 runs (201 atoms): 11,200 to 12,460 s each on 32 vCPUs (AMD EPYC, Intel Xeon)."]}